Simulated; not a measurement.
{"title": "Electromigration barriers: the Si vacancy in LuSi", "crystal": {"formula": "LuSi", "structure": "CrB type", "space group": "Cmcm (63)", "r²SCAN conventional cell's edges in Å, and its angles": [4.135, 10.232, 3.748, 90.0, 90.0, 90.0]}, "method": "Plane-wave PAW DFT in our DFT code, in a periodic cell of 96 sites, at the perfect crystal's lattice at 0 K, with no spin–orbit coupling or zero-point energy. The learned potential PET-MAD proposed the starting structures, and gives none of the values. Structures and vibrations are r²SCAN's, without spin, with 0.25 eV of Gaussian smearing and k-points about 0.24 Å⁻¹ apart. Energies are single points on an interpolated mesh that is three times as fine, extrapolated from 0.15 eV of smearing to none, each with a search for lower electronic and magnetic states at 0.41 Å⁻¹. PBEsol and RPBE take those structures, scaled to their own volumes of the crystal. The smooth cutoff's middle is 360 eV in r²SCAN and 360 eV in the others. Each energy is corrected to zero pressure, by r²SCAN's stress and bulk modulus.", "lab_check": "This method missed its lab check. The main method differed from the measured values of 12 energies of vacancies' formation and migration by 12% on average; 5 elements' activation energies of self-diffusion by 3% on average; 5 elements' diffusion coefficients at high temperatures by a factor of 6.9 on average (all too low); 7 tracers' activation energies in compounds by 27% on average (5 too high); and 4 tracers' diffusion coefficients in compounds by a factor of 110 on average (all too low). Those are in Al, Co, Cu, Mo, MoSi2, Ni2Si, Ni3Al, NiAl, TiAl and W, and we found no firm value for Ru, Rh or Ir. Only the compounds' tracers were outside our limits. Compounds were taken as exactly stoichiometric, though a slight excess of one element can move their energies by more than these misses.", "our_tests": "In r²SCAN, in five or six crystals of high symmetry, cells of over twice the size moved 24 single defects' formation energies by 2% on average (0.13 eV at most), and 10 vacancies' barriers by 2% (0.08 eV). One of those cells' 9 searches for an interstitial missed its lowest form, by 0.2 eV. Denser k-points moved such energies by under 1% on average, and prefactors by up to threefold. A second search, on another potential, repeated 20 of 20 defects' barriers, and VASP's single points differed on 13 by under 1% on average (0.04 eV at most). A search can still miss a lower form or route. ", "about": "As this defect travels it carries 1 Si atom the other way. A migration barrier is the highest saddle of the lowest route found on which the defect advances without end, over the lowest form that has the same atoms, which needn't lie on that route. How much it carries depends on its number too, so the activation energy adds its formation energy, with atoms taken from or given to the bulk. That is an effective energy at 300 °C, with the chemical potentials that the bulk's single defects set at the exact composition. Rates are from classical harmonic transition-state theory, with the forms in equilibrium with each other, and are poor for barriers under about 0.15 eV. All methods use r²SCAN's vibrations of all the free atoms, in which any mode under 1.0 THz counts as that, but for a saddle's unstable one. Diffusion is that of a walk on the listed hops. A hop with no prefactor of its own takes that of r²SCAN's limiting one, and a form with no vibrations of its own takes the entropy of r²SCAN's lowest. The walk's count of parallel paths can be threefold off. The temperatures stand for a working chip, an accelerated test and the hottest step in making its wiring, at zero pressure. The current's force isn't calculated here. Lengths are in Å, volumes in Å³, charges in e and moments in μB. Bader charges are rough, and are left out where the program found their basins unstable.", "search": {"about": "The potential tried hops of near atoms of either element into an empty site, and of two in a chain where one alone fell back. The defect had to stay within about 5 Å across, with at most three further misplaced atoms or empty sites. It sought no saddle over 7 eV. r²SCAN screened the likely hops by single points, and refined the lowest routes by climbing-image elastic bands.", "on the potential": {"forms": 12, "elastic bands": 33}, "in r²SCAN": {"single points": 11, "relaxations": 2, "elastic bands": 4}}, "effective formation energy of its lowest form, eV": {"r²SCAN": 2.11, "PBEsol": 2.27, "RPBE": 1.85, "spread": "0.42 eV, or 20% of their mean size"}, "supercell": [[-8.2702, 10.2317, 0.0], [8.2702, 10.2317, 0.0], [8.2702, 0.0, -11.2452]], "perfect crystal, in r²SCAN": {"Si": {"mean Bader charge": -1.46, "mean Bader volume": 24.0}, "Lu": {"mean Bader charge": 1.46, "mean Bader volume": 15.6}}, "forms, with energies over each method's lowest": [{"form": 1, "energy, eV": {"r²SCAN": 0.0, "PBEsol": 0.0, "RPBE": 0.0}, "in r²SCAN": {"parts": [{"part": "Si vacancy", "neighbours": {"Si": "2 at 2.47", "Lu": "4 at 2.84, 1 at 2.92, 2 at 3.01"}, "neighbours in the perfect cell": {"Si": "2 at 2.47", "Lu": "4 at 2.86, 1 at 2.87, 2 at 3.05"}, "neighbours' mean Bader charges": {"Si": -1.77, "Lu": 1.39}}], "structure": {"elements, in order": "Si47Lu48", "positions": [[-2.0667, 11.005, -2.8348], [6.2026, 9.4426, -8.3989], [6.2032, 11.0056, -10.2846], [8.2683, 14.5513, -8.4287], [8.2703, 16.1532, -10.3095], [8.2754, 4.3095, -8.4384], [8.2718, 5.9124, -10.3086], [2.054, 9.4286, -4.6803], [2.0675, 11.0415, -6.5601], [2.0043, 9.4285, -0.937], [2.0486, 11.0382, -2.8085], [10.3246, 9.4282, -8.4388], [10.3193, 11.0385, -10.3103], [4.1299, 14.5407, -4.6813], [4.1343, 16.1546, -6.558], [4.1319, 14.5335, -0.9373], [4.1336, 16.1439, -2.8112], [4.1299, 4.3093, -8.4382], [4.1335, 5.912, -10.3084], [2.081, 9.4285, -8.4399], [2.0862, 11.0387, -10.3108], [4.1367, 4.3195, -4.6913], [4.1342, 5.9232, -6.5615], [4.1358, 4.3078, -0.9371], [4.1345, 5.9211, -2.8103], [4.1368, 14.5516, -8.4285], [4.1347, 16.1532, -10.3094], [6.2025, 9.4304, -4.6656], [6.2028, 11.0432, -6.5106], [6.2021, 9.4323, -0.9371], [6.2022, 11.031, -2.7989], [6.2026, 19.6623, -8.4537], [14.4725, 11.0312, -10.3205], [0.0053, 4.3096, -4.6814], [8.2708, 16.1548, -6.5583], [0.0037, 4.3019, -0.9372], [0.0015, 5.9121, -2.811], [-0.0018, 14.5509, -4.6911], [8.2711, 5.9229, -6.5611], [-0.0012, 14.5397, -0.937], [0.0003, 16.1526, -2.8102], [10.3516, 9.4285, -4.6795], [10.338, 11.0416, -6.5593], [-6.1396, 9.4287, -0.9369], [2.0867, 0.8063, -2.8084], [-2.0675, 9.4427, -4.7199], [-2.0674, 11.0428, -6.6087], [-2.0679, 6.5103, -0.9372], [-2.0677, 13.8994, -2.8106], [6.2028, 6.5601, -8.4498], [6.2024, 13.8994, -10.309], [8.248, 11.6727, -8.4245], [8.2849, 19.0289, -10.3211], [0.0083, 11.6678, -8.4521], [8.2243, 8.7929, -10.2829], [2.0657, 6.5571, -4.6785], [2.0676, 13.9128, -6.5601], [2.0583, 6.5569, -0.9372], [2.0576, 13.908, -2.8125], [10.3361, 6.5571, -8.441], [10.3279, 13.9081, -10.3068], [4.1265, 11.6676, -4.668], [4.1321, 19.0285, -6.569], [4.1229, 11.6658, -0.9372], [-4.0881, 8.7928, -2.8352], [12.3968, 11.6676, -8.4513], [4.1819, 8.7927, -10.2841], [2.0692, 6.557, -8.4415], [10.3477, 3.6767, -10.3068], [4.1579, 1.4413, -4.6944], [4.1318, 8.7971, -6.5499], [-4.089, 11.6603, -0.9368], [4.1197, 8.797, -2.7988], [4.1577, 11.673, -8.4249], [12.39, 8.7974, -10.3204], [6.2025, 6.5556, -4.6801], [6.2025, 13.9224, -6.5327], [-2.0679, 16.7862, -0.9374], [6.2027, 13.9097, -2.8092], [6.2024, 16.7876, -8.4395], [6.2026, 3.6783, -10.3104], [8.2786, 11.6679, -4.6673], [0.0032, 8.7968, -6.5697], [0.0113, 1.4345, -0.9374], [-0.0461, 8.7924, -2.8369], [-0.0222, 11.6727, -4.6948], [8.2736, 8.7968, -6.5491], [-0.0448, 11.6613, -0.9365], [8.2848, 8.7968, -2.7984], [2.0693, 16.7885, -4.6781], [2.0674, 3.6813, -6.5598], [2.0765, 16.7885, -0.9372], [2.0775, 3.6765, -2.8128], [6.2027, 16.7913, -4.6695], [6.2026, 3.6908, -6.5871]]}}}, {"form": 2, "energy, eV": {"r²SCAN": 4.09, "PBEsol": 4.14, "RPBE": 3.73}, "in r²SCAN": {"parts": ["Si vacancy", "Si vacancy", {"part": "Si interstitial", "neighbours": {"Lu": "2 at 2.51, 2 at 2.58", "Si": "2 at 2.53"}}], "the parts' distances from each other": [4.14, 2.7, 2.7]}}], "hops, with energies likewise": [{"hop": 1, "from form": 1, "to form": 1, "moves": ["Si goes 2.47 Å, from Si's site to Si's site"], "saddle, eV": {"r²SCAN": 0.86, "PBEsol": 0.76, "RPBE": 0.77}, "r²SCAN Vineyard prefactor from form 1, THz": 28.0}, {"hop": 2, "from form": 1, "to form": 2, "moves": ["Si goes 2.65 Å, from Si's site to off the sites"], "saddle, eV": {"r²SCAN": 4.18, "PBEsol": 4.2, "RPBE": 3.81}, "r²SCAN Vineyard prefactor from form 1, THz": 11.0}, {"hop": 3, "from form": 1, "to form": 1, "moves": ["Si goes 4.5 Å, from Si's site to Si's site"], "saddle, eV": {"r²SCAN": 4.31, "PBEsol": 4.34, "RPBE": 3.93}, "r²SCAN Vineyard prefactor from form 1, THz": 14.0}], "directions": {"along a": {"the hops in one period of r²SCAN's route, each in some orientation and sense": [2, 2], "limiting hop": {"r²SCAN": 2, "PBEsol": 2, "RPBE": 2}, "migration barrier, eV": {"r²SCAN": 4.18, "PBEsol": 4.2, "RPBE": 3.81, "spread": "0.39 eV, or 10% of their mean size"}, "activation energy, with its formation, eV": {"r²SCAN": 6.29, "PBEsol": 6.47, "RPBE": 5.66, "spread": "0.81 eV, or 13% of their mean size"}, "r²SCAN migration volume": 18.7, "rates": {"r²SCAN unstable mode, i THz": 3.0, "r²SCAN Vineyard prefactor from form 1, in the fixed cell, THz": 11.0, "prefactor with thermal expansion, as used, THz": 820.0, "log10 of the passages over one such saddle each way, per second, over the number of defects in the lowest form": {"100 °C": {"r²SCAN": -41.6, "PBEsol": -41.7, "RPBE": -36.5, "spread": 5.2}, "300 °C": {"r²SCAN": -21.9, "PBEsol": -22.0, "RPBE": -18.6, "spread": 3.4}, "400 °C": {"r²SCAN": -16.4, "PBEsol": -16.5, "RPBE": -13.6, "spread": 2.9}}}, "log10 of the defect's own diffusion coefficient at 300 °C, in cm²/s": {"r²SCAN": -36.9, "PBEsol": -37.0, "RPBE": -33.6}, "limiting saddle, in r²SCAN": {"moving atoms": [{"element": "Si", "off the straight line": 0.06, "neighbours": {"Lu": "2 at 2.49, 1 at 2.52, 1 at 2.82", "Si": "2 at 2.75"}, "Bader charge": -1.32, "Bader volume": 26.7}], "structure": {"elements, in order": "Si47Lu48", "positions": [[-2.0831, 10.9791, -2.8634], [6.1255, 9.4753, -8.3227], [6.1872, 10.9791, -10.256], [8.2751, 14.5621, -8.4255], [8.2734, 16.138, -10.3218], [8.269, 4.3079, -8.4354], [8.3031, 5.9701, -10.3038], [2.0882, 9.4842, -4.7631], [2.0664, 11.0767, -6.6249], [0.3764, 7.9447, -0.9371], [2.0537, 10.9784, -2.8261], [10.3584, 9.4842, -8.3563], [10.3239, 10.9784, -10.2933], [4.1329, 14.5544, -4.6783], [4.1408, 16.1578, -6.5498], [4.1329, 14.5448, -0.9371], [4.1415, 16.1541, -2.8131], [4.1329, 4.3227, -8.441], [4.1414, 5.9224, -10.3062], [2.0664, 9.4374, -8.4521], [2.0815, 11.0292, -10.3282], [4.1578, 4.3123, -4.7106], [4.1408, 5.9261, -6.5696], [4.1961, 4.2225, -0.9371], [4.1834, 5.8863, -2.8518], [4.1578, 14.544, -8.4088], [4.1835, 16.118, -10.2676], [6.1758, 9.4407, -4.6483], [6.1849, 11.0746, -6.475], [6.1401, 9.43, -0.9371], [6.1777, 11.0408, -2.7867], [6.1758, 19.6724, -8.4711], [14.448, 11.0408, -10.3328], [-0.0012, 4.3079, -4.684], [8.2741, 16.1602, -6.562], [0.0174, 4.3299, -0.9371], [0.0329, 5.9701, -2.8156], [0.0049, 14.5621, -4.6939], [8.2741, 5.9286, -6.5574], [0.0032, 14.4854, -0.9371], [0.0031, 16.138, -2.7976], [10.3367, 9.4374, -4.6673], [10.3367, 11.0766, -6.4945], [-6.1609, 9.428, -0.9371], [2.0815, 0.7976, -2.7913], [-2.1448, 9.4753, -4.7967], [-2.0853, 11.0746, -6.6445], [-2.0726, 6.5565, -0.9371], [-2.0384, 13.8735, -2.8243], [6.2102, 6.5661, -8.4463], [6.2319, 13.8735, -10.2951], [8.2606, 11.7003, -8.3828], [8.2636, 19.0299, -10.3331], [-0.0057, 11.6712, -8.4758], [8.2017, 8.8738, -9.9133], [2.0812, 6.5605, -4.6951], [2.069, 13.9304, -6.5796], [2.2546, 6.2659, -0.9371], [2.0582, 13.8916, -2.8129], [10.3514, 6.5605, -8.4243], [10.3285, 13.8916, -10.3065], [4.1019, 11.6893, -4.6676], [4.1167, 19.0341, -6.5751], [4.0834, 11.6677, -0.9371], [-4.1147, 8.8025, -2.86], [12.3721, 11.6893, -8.4518], [4.1556, 8.8024, -10.2594], [2.067, 6.5611, -8.4513], [10.3552, 3.6669, -10.2771], [4.1473, 1.456, -4.6918], [4.1167, 8.8024, -6.5443], [-4.0704, 11.6174, -0.9371], [4.0697, 8.7917, -2.8181], [4.1473, 11.6877, -8.4276], [12.34, 8.7917, -10.3014], [6.2136, 6.5624, -4.6777], [6.2072, 13.9288, -6.5277], [-2.0794, 16.7718, -0.9371], [6.2086, 13.9305, -2.802], [6.2136, 16.7941, -8.4417], [6.2086, 3.6988, -10.3173], [8.2646, 11.6712, -4.6436], [-0.0133, 8.8147, -6.6103], [-0.005, 1.4472, -0.9371], [-0.0685, 8.8739, -3.2061], [-0.0096, 11.7003, -4.7367], [8.2569, 8.8147, -6.5091], [-0.0252, 11.4779, -0.9371], [8.2636, 8.7982, -2.7863], [2.067, 16.7928, -4.668], [2.069, 3.6987, -6.5398], [2.0808, 16.7861, -0.9371], [2.085, 3.6669, -2.8423], [6.2102, 16.7978, -4.673], [6.2072, 3.6971, -6.5917]]}}}, "along b": {"the hops in one period of r²SCAN's route, each in some orientation and sense": [3, 1], "limiting hop": {"r²SCAN": 3, "PBEsol": 3, "RPBE": 3}, "migration barrier, eV": {"r²SCAN": 4.31, "PBEsol": 4.34, "RPBE": 3.93, "spread": "0.41 eV, or 10% of their mean size"}, "activation energy, with its formation, eV": {"r²SCAN": 6.41, "PBEsol": 6.61, "RPBE": 5.78, "spread": "0.83 eV, or 13% of their mean size"}, "r²SCAN migration volume": 19.1, "rates": {"r²SCAN unstable mode, i THz": 1.5, "r²SCAN Vineyard prefactor from form 1, in the fixed cell, THz": 14.0, "prefactor with thermal expansion, as used, THz": 1200.0, "log10 of the passages over one such saddle each way, per second, over the number of defects in the lowest form": {"100 °C": {"r²SCAN": -43.1, "PBEsol": -43.6, "RPBE": -38.1, "spread": 5.5}, "300 °C": {"r²SCAN": -22.8, "PBEsol": -23.1, "RPBE": -19.5, "spread": 3.6}, "400 °C": {"r²SCAN": -17.2, "PBEsol": -17.4, "RPBE": -14.4, "spread": 3.0}}}, "log10 of the defect's own diffusion coefficient at 300 °C, in cm²/s": {"r²SCAN": -37.1, "PBEsol": -37.4, "RPBE": -33.8}, "limiting saddle, in r²SCAN": {"moving atoms": [{"element": "Si", "off the straight line": 1.24, "neighbours": {"Si": "1 at 2.43, 1 at 3.05", "Lu": "1 at 2.46, 1 at 2.50, 1 at 2.59, 1 at 2.75"}, "Bader charge": -1.32, "Bader volume": 26.4}], "structure": {"elements, in order": "Si47Lu48", "positions": [[-2.0917, 10.966, -2.8344], [6.1172, 9.506, -8.298], [6.1656, 11.0098, -10.2308], [8.2586, 14.5674, -8.4368], [8.2622, 16.1328, -10.3181], [8.2664, 4.4185, -8.4616], [8.105, 8.0876, -12.0653], [2.1116, 9.4507, -4.7525], [2.0618, 11.0644, -6.5795], [1.9279, 9.3131, -0.9057], [2.0063, 10.9863, -2.7939], [10.4267, 9.488, -8.3192], [10.2989, 11.0348, -10.2669], [4.1061, 14.5244, -4.6849], [4.1183, 16.148, -6.5508], [4.121, 14.4961, -0.9374], [4.1253, 16.12, -2.8247], [4.1395, 4.3185, -8.4357], [4.186, 5.9093, -10.2954], [2.0815, 9.4369, -8.4428], [2.0829, 11.0349, -10.3106], [4.1382, 4.3122, -4.695], [4.1435, 5.9193, -6.5646], [4.1209, 4.2884, -0.9342], [4.1259, 5.9001, -2.8129], [4.1081, 14.5613, -8.424], [4.0658, 16.1497, -10.2975], [6.1787, 9.4203, -4.64], [6.164, 11.0814, -6.4479], [6.1798, 9.4137, -0.925], [6.1803, 11.0069, -2.7794], [6.1943, 19.6639, -8.4582], [14.4581, 11.0207, -10.324], [-0.0022, 4.2839, -4.7381], [8.2664, 16.1676, -6.5806], [-0.0053, 4.3258, -0.9455], [0.0034, 5.8594, -2.8953], [-0.0139, 14.5506, -4.6475], [8.2632, 5.9333, -6.5279], [-0.0161, 14.4905, -0.9185], [-0.0097, 16.1261, -2.7749], [10.3632, 9.4243, -4.6573], [10.36, 11.0802, -6.4941], [-6.1388, 9.4124, -0.9261], [2.088, 0.7859, -2.7928], [-2.115, 9.4673, -4.7715], [-2.0773, 11.0643, -6.6278], [-2.0902, 6.3599, -0.9771], [-2.0752, 13.8813, -2.7954], [6.2229, 6.5842, -8.3983], [6.1815, 13.9002, -10.2904], [8.2399, 11.7309, -8.3271], [8.2787, 19.0213, -10.3155], [0.0003, 11.6936, -8.4615], [8.2702, 8.9958, -9.788], [2.0701, 6.5348, -4.7066], [2.0216, 13.927, -6.5602], [2.0531, 6.474, -0.9688], [2.036, 13.8766, -2.7902], [10.3155, 6.5802, -8.3728], [10.3234, 13.8971, -10.2997], [4.0983, 11.6693, -4.6338], [4.1472, 19.0259, -6.5536], [4.0968, 11.6456, -0.9269], [-4.0853, 8.7787, -2.8243], [12.4067, 11.6907, -8.4465], [4.1912, 8.798, -10.2692], [2.079, 6.5574, -8.4577], [10.3051, 3.6692, -10.3022], [4.1602, 1.4512, -4.6803], [4.1222, 8.7942, -6.5385], [-4.0959, 11.6552, -0.9279], [4.0846, 8.7714, -2.7772], [4.1239, 11.7021, -8.4004], [12.3615, 8.7861, -10.3022], [6.194, 6.5506, -4.6611], [6.1775, 13.9287, -6.5499], [-2.0926, 16.7647, -0.9216], [6.2124, 13.8765, -2.8377], [6.1812, 16.7889, -8.4539], [6.219, 3.655, -10.3009], [8.2705, 11.6441, -4.6627], [-0.001, 8.8103, -6.6138], [0.0026, 1.4267, -0.9352], [-0.0028, 8.79, -3.2119], [-0.0345, 11.6905, -4.7073], [8.2695, 8.8175, -6.5047], [-0.1069, 11.5044, -0.9081], [8.278, 8.7813, -2.7822], [2.0605, 16.7808, -4.6588], [2.0754, 3.6901, -6.5774], [2.0925, 16.7681, -0.9256], [2.0474, 3.6532, -2.8314], [6.1906, 16.7689, -4.6982], [6.2283, 3.7024, -6.5893]]}}}, "along c": {"the hops in one period of r²SCAN's route, each in some orientation and sense": [1, 1], "limiting hop": {"r²SCAN": 1, "PBEsol": 1, "RPBE": 1}, "migration barrier, eV": {"r²SCAN": 0.86, "PBEsol": 0.76, "RPBE": 0.77, "spread": "0.10 eV, or 13% of their mean size"}, "activation energy, with its formation, eV": {"r²SCAN": 2.97, "PBEsol": 3.03, "RPBE": 2.62, "spread": "0.41 eV, or 14% of their mean size"}, "r²SCAN migration volume": -0.7, "rates": {"r²SCAN unstable mode, i THz": 4.4, "r²SCAN Vineyard prefactor from form 1, in the fixed cell, THz": 28.0, "prefactor with thermal expansion, as used, THz": 24.0, "log10 of the passages over one such saddle each way, per second, over the number of defects in the lowest form": {"100 °C": {"r²SCAN": 1.8, "PBEsol": 3.1, "RPBE": 3.0, "spread": 1.3}, "300 °C": {"r²SCAN": 5.8, "PBEsol": 6.7, "RPBE": 6.6, "spread": 0.9}, "400 °C": {"r²SCAN": 6.9, "PBEsol": 7.7, "RPBE": 7.6, "spread": 0.8}}}, "log10 of the defect's own diffusion coefficient at 300 °C, in cm²/s": {"r²SCAN": -9.6, "PBEsol": -8.7, "RPBE": -8.8}, "limiting saddle, in r²SCAN": {"moving atoms": [{"element": "Si", "off the straight line": 0.0, "neighbours": {"Lu": "4 at 2.80", "Si": "2 at 2.82"}, "Bader charge": -1.45, "Bader volume": 29.3}], "structure": {"elements, in order": "Si47Lu48", "positions": [[-2.0676, 10.2317, -1.8741], [6.2027, 9.4402, -8.4727], [6.2027, 11.0285, -10.4093], [8.2828, 14.5475, -8.4319], [8.2767, 16.1633, -10.3], [8.2601, 4.3155, -8.4337], [8.2594, 5.9367, -10.3182], [2.1011, 9.4189, -4.7018], [2.0657, 11.0394, -6.5581], [2.0848, 9.436, -0.9315], [2.0848, 11.0272, -2.8169], [10.336, 9.4239, -8.4355], [10.3714, 11.0444, -10.2918], [4.1287, 14.5317, -4.6935], [4.1226, 16.1475, -6.5617], [4.1445, 14.5528, -0.942], [4.1326, 16.1372, -2.823], [4.1452, 4.3155, -8.4337], [4.1459, 5.9367, -10.3181], [2.0694, 9.4239, -8.4355], [2.034, 11.0444, -10.2918], [4.146, 4.295, -4.6755], [4.1452, 5.9162, -6.5598], [4.1327, 4.3261, -0.9254], [4.1445, 5.9105, -2.8064], [4.1226, 14.5475, -8.432], [4.1287, 16.1633, -10.3001], [6.2027, 9.4289, -4.6905], [6.2027, 11.0459, -6.5605], [6.2027, 9.434, -0.9372], [6.2027, 11.0293, -2.8112], [6.2027, 19.6491, -8.4331], [14.4729, 11.0344, -10.3031], [0.0064, 4.3, -4.6935], [8.2828, 16.1475, -6.5616], [-0.0094, 4.3211, -0.942], [0.0025, 5.9055, -2.823], [-0.0108, 14.5267, -4.6755], [8.2601, 5.9162, -6.5599], [0.0025, 14.5578, -0.9254], [-0.0094, 16.1422, -2.8064], [10.3043, 9.4189, -4.7017], [10.3396, 11.0394, -6.5581], [-6.2199, 9.4361, -0.9315], [2.0503, 0.7956, -2.8169], [-2.0676, 9.4348, -4.5844], [-2.0675, 11.0231, -6.5209], [-2.0676, 6.589, -0.9685], [-2.0676, 13.8744, -2.78], [6.2027, 6.5687, -8.4571], [6.2027, 13.9268, -10.2895], [8.2546, 11.6691, -8.4605], [8.2608, 19.0298, -10.2969], [-0.0173, 11.6651, -8.4075], [8.2468, 8.8316, -10.344], [2.0849, 6.543, -4.6879], [2.0535, 13.9046, -6.5544], [2.0683, 6.5636, -0.9391], [2.0683, 13.8997, -2.8093], [10.3238, 6.5588, -8.4392], [10.3552, 13.9204, -10.3057], [4.1446, 11.6652, -4.6967], [4.1507, 19.0259, -6.5331], [4.1476, 11.678, -0.9359], [-4.2289, 8.7517, -2.8528], [12.4227, 11.6651, -8.4075], [4.1586, 8.8316, -10.344], [2.0816, 6.5588, -8.4392], [10.3205, 3.6887, -10.3057], [4.1586, 1.4, -4.6496], [4.1524, 8.7982, -6.5861], [-4.229, 11.7117, -0.8956], [4.1476, 8.7853, -2.8126], [4.1507, 11.6691, -8.4605], [12.4149, 8.7982, -10.2969], [6.2027, 6.5439, -4.6772], [6.2027, 13.9122, -6.5631], [-2.0675, 16.7807, -0.9318], [6.2027, 13.9143, -2.8166], [6.2027, 16.7829, -8.4305], [6.2027, 3.6878, -10.3164], [8.2608, 11.6652, -4.6967], [-0.0156, 8.7943, -6.5331], [-0.0125, 1.4464, -0.9359], [0.0937, 8.7517, -2.8528], [-0.0235, 11.6317, -4.6496], [8.253, 8.7982, -6.5861], [0.0938, 11.7116, -0.8956], [8.2578, 8.7853, -2.8126], [2.0502, 16.7747, -4.6879], [2.0816, 3.6729, -6.5544], [2.0668, 16.7953, -0.9391], [2.0669, 3.668, -2.8093], [6.2027, 16.7682, -4.704], [6.2027, 3.663, -6.5365]]}}}}, "for reference, copper's vacancy, calculated alike": {"migration barrier, eV": {"r²SCAN": 0.81, "PBEsol": 0.82, "RPBE": 0.69}, "activation energy, with its formation, eV": {"r²SCAN": 1.96, "PBEsol": 2.07, "RPBE": 1.68}}, "doubts": ["Some of these results are doubtful; see the notes after them."], "notes_on_the_results": {"doubts": ["The potential's search left paths untried or unsettled that might be lower along a and along b."]}, "run_times": ["r²SCAN relaxation of the crystal, and its stresses in each functional, in our DFT code (4 atoms): 109 s on 16 vCPUs (AMD EPYC).", "r²SCAN relaxation in our DFT code, 2 runs (95 to 96 atoms): 16 to 62 s each on 16 vCPUs (AMD EPYC).", "r²SCAN single point, with a search for lower electronic states, in our DFT code (96 atoms): 288 s on 16 vCPUs (AMD EPYC).", "PBEsol single point, with a search for lower electronic states, in our DFT code (96 atoms): 159 s on 16 vCPUs (AMD EPYC).", "RPBE single point, with a search for lower electronic states, in our DFT code (96 atoms): 183 s on 16 vCPUs (AMD EPYC).", "r²SCAN vibrations in our DFT code, 6 runs (95 to 96 atoms): 13 to 678 s each on one H200.", "search for forms and paths on a learned potential (95 atoms): 675 s on 16 vCPUs (AMD EPYC).", "r²SCAN single points on proposed structures in our DFT code, 2 runs (95 atoms): 279 to 354 s each on 16 vCPUs (AMD EPYC).", "r²SCAN climbing-image elastic band in our DFT code, 4 runs (95 atoms): 24 to 40 s each on one H200.", "r²SCAN relaxation in our DFT code (95 atoms): 12 s on one H200.", "r²SCAN single point, with a search for lower electronic states, in our DFT code, 5 runs (95 atoms): 16 to 51 s each on one H200.", "PBEsol single point, with a search for lower electronic states, in our DFT code, 5 runs (95 atoms): 11 to 17 s each on one H200.", "RPBE single point, with a search for lower electronic states, in our DFT code, 5 runs (95 atoms): 13 to 25 s each on one H200."]}